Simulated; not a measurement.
{"formula": "Fr2CuTaS4", "space_group": "Fddd", "property": "orbital make-up of the electronic states", "method": {"name": "r²SCAN+rVV10, with Löwdin's projections of the states", "program": "our DFT code", "known_error": "In our tests on 61 crystals, our DFT code and VASP agreed within 0.05 eV on a centre and 1 point on a share nine times in ten, but another choice of orbitals often changes a share by 10 to 60% of itself, and typically moves a centre by 0.1 eV, or by 0.3 for an early metal's d and 0.7 for a metal's p."}, "notes": ["Our DFT code projects the states on free atoms' orbitals, made orthogonal by Löwdin's method, and our own script averages over energy, so counts and shares are approximate.", "A shell's centre is the mean energy of the middle 80% of its filled states, over all its element's atoms, and its marks are the means around their 10% and 90% points. Its count includes its share of the bonds, so a formally empty shell has one too.", "Energies are from the valence-band top, and states are counted down to −12 eV, or −17 for Ta 5d and S 3p. A shell may have gaps between its marks, so its centre is a mean and needn't be a level. Weight in a distant band can pull a mark far out, and the centre too.", "The shares of the highest filled and the lowest empty state are means over any states that are degenerate with them. Those within 0.3 eV can differ, since a flatter band nearby can outweigh that state.", "The rest of the states lies in shells that aren't named, such as most elements' outer s, or in no orbital, as between the atoms. Most metals' empty p shells aren't projected on, so their neighbours' counts and shares take in part of that weight.", "These states are calculated without spin–orbit coupling, which would split Ta 5d.", "The remaining notes are on the crystal's structure and ground state.", "Nearly all the compounds of Fr from which the hull is built are copies of like elements' compounds, so a missing competing phase is likelier than usual.", "r²SCAN+rVV10 puts Cu's and Ag's filled d levels too high, so such a compound's gap is typically 0.6 to 1.1 eV too narrow, and can close."], "structure": {"origin_choice": 2, "cell": {"a": 5.6, "b": 14.335, "c": 24.71}, "sites": [["Fr", "16g", 0.125, 0.125, 0.3005], ["Cu", "8a", 0.125, 0.125, 0.125], ["Ta", "8b", 0.125, 0.125, 0.625], ["S", "32h", 0.119, 0.283, 0.8235]], "relaxed_in": "r²SCAN+rVV10", "starting_structure": "a guess, made by putting other elements into another crystal's structure, with its cell estimated from like compounds, by learned potentials and a fit to DFT's volumes"}, "values": {"filled_shells": {"Cu 3d": {"electrons_per_atom": 9.6, "centre_eV": -1.87, "lower_mark_eV": -3.4, "upper_mark_eV": -0.5}, "Ta 5d": {"electrons_per_atom": 3.8, "centre_eV": null, "lower_mark_eV": null, "upper_mark_eV": -1.4}, "S 3p": {"electrons_per_atom": 4.8, "centre_eV": -2.59, "lower_mark_eV": -4.2, "upper_mark_eV": -0.6}}, "shares_within_0.3_eV_of_the_valence_band_top_percent": {"S 3p": 61, "Cu 3d": 34, "Ta 5d": 1, "the rest": 3}, "shares_within_0.3_eV_of_the_conduction_band_bottom_percent": {"Ta 5d": 56, "S 3p": 21, "Cu 3d": 1, "the rest": 22}, "shares_of_the_highest_filled_state_percent": {"S 3p": 66, "Cu 3d": 31, "Ta 5d": 1, "the rest": 2}, "shares_of_the_lowest_empty_state_percent": {"Ta 5d": 61, "S 3p": 16, "Cu 3d": 1, "the rest": 22}}, "ground_state": {"method": "r²SCAN+rVV10", "program": "our DFT code", "energy_above_hull_meV_per_atom": 0, "magnetic_order": "none"}, "notes_on_the_results": {"notes": ["Part of Ta 5d lies far down, among the s bands, which pull its lower mark down to −9.4 eV, and can pull its centre too, which comes out at −3.36 eV, so neither is given as a value."]}, "run_times": {"this_property": ["Our DFT code, r²SCAN+rVV10 single point with density of states (16 atoms, 5×5×5 k-mesh, 11×11×11 k-mesh for the density of states): 2.6 min on 16 vCPUs (Intel Xeon)."]}}